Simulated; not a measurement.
{"step": "the N vacancy + H₂ → 2 H on its cations, in a cell of charge +1", "site": "a vacancy of N", "place": "0.9 Å into the GaN from interface 2, the N face, (000-1), of GaN under Al₂O₃", "stack": "Al₂O₃ on GaN(0001)", "series": ["the reactions of one N vacancy (at N11, a vacancy of N) in a stack of Al₂O₃ on GaN(0001), by the reagent"], "model": "The clean cell has 285 atoms and is 11.5 × 11.5 Å in the plane. It repeats 13 Å of GaN and 11 Å of amorphous Al₂O₃, with no vacuum. The cell is a periodic stack of 13 Å of GaN(0001), at its own r²SCAN lattice in the plane, and 11 Å of amorphous Al₂O₃, of about 3.2 g/cm³. The channel's two faces have 14 Ga–O, 12 N–Al, 3 N–H and 1 Ga–H bonds. The film has just enough oxygen to close every shell. The learned potentials NEP89 and PET-MAD melted the film and cooled it over about 110 ps, with restraints that kept the faces' chosen bonds, the layers and a small dipole, and hindered its crystallising. It was chosen from several such quenches for a clean gap and a weak field in the channel, in r²SCAN. r²SCAN made and undid 24 defects in it, to let it settle, and relaxed its atoms and its period. A real interface has many local structures, and this is only one model. The disorder of so small a cell leaves a built-in field of about 0.9 V/nm in the film, in HSE06, which shifts its levels with depth. The Al₂O₃ has partly ordered, following the crystal, with its O in five planes, so it is no true glass, though its band edges are taken as the glass's.", "method": "Plane-wave PAW DFT, with waves that fade out about a cutoff of 510 eV and end at 561, the one k-point (¼, ¼, ¼) and 0.01 eV of Gaussian smearing. A model of springs sketched routes for this step, with its possible partners and the sides from which they meet. PET-MAD and another learned potential followed those, and proposed 1 route. The meta-GGA r²SCAN took a single point at each one's top, and relaxed the ends of each, with all atoms free in a fixed lattice.", "no_result": "No barrier could be calculated, as no route that was tried had both two stable ends and a converged band.", "each_route_in_r²SCAN": ["Its end relaxed to the start's bonds, or most of the way."], "what_one_route's_ends_relaxed_to_in_r²SCAN": {"start": [{"atom": "H286", "bonds_angstrom": {"Ga29": 1.548}}, {"atom": "H287", "bonds_angstrom": {"Ga26": 1.653, "Ga25": 1.698}, "bond_angles_degrees": [160.2]}, {"atom": "Ga25", "bonds_angstrom": {"H287": 1.698, "N7": 1.922, "N40": 1.946, "N10": 1.955}, "bond_angles_degrees": [91.7, 93.8, 107.6, 113.0, 120.5, 130.1]}, {"atom": "Ga29", "bonds_angstrom": {"H286": 1.548, "N44": 1.932, "N14": 1.935, "N13": 1.946}, "bond_angles_degrees": [95.6, 103.3, 107.3, 113.4, 114.8, 122.1]}, {"atom": "Ga26", "bonds_angstrom": {"H287": 1.653, "N41": 1.907, "N8": 1.927, "N12": 1.934}, "bond_angles_degrees": [90.1, 98.6, 110.8, 111.8, 116.6, 127.8]}, {"atom": "Al251", "bonds_angstrom": {"O250": 1.775, "O187": 1.797, "O198": 1.798, "O285": 1.819}, "bond_angles_degrees": [97.9, 103.2, 103.5, 109.0, 118.2, 120.9]}], "end": [{"atom": "H286", "bonds_angstrom": {"Ga26": 1.653, "Ga25": 1.698}, "bond_angles_degrees": [160.3]}, {"atom": "H287", "bonds_angstrom": {"Ga29": 1.548}}, {"atom": "Ga25", "bonds_angstrom": {"H286": 1.698, "N7": 1.922, "N40": 1.946, "N10": 1.955}, "bond_angles_degrees": [91.7, 93.8, 107.6, 113.0, 120.5, 130.2]}, {"atom": "Ga29", "bonds_angstrom": {"H287": 1.548, "N44": 1.932, "N14": 1.935, "N13": 1.946}, "bond_angles_degrees": [95.6, 103.2, 107.3, 113.4, 114.8, 122.1]}, {"atom": "Ga26", "bonds_angstrom": {"H286": 1.653, "N41": 1.907, "N8": 1.927, "N12": 1.933}, "bond_angles_degrees": [90.1, 98.6, 110.8, 111.8, 116.6, 127.8]}, {"atom": "Al251", "bonds_angstrom": {"O250": 1.774, "O187": 1.797, "O198": 1.798, "O285": 1.819}, "bond_angles_degrees": [97.9, 103.1, 103.5, 109.0, 118.2, 121.0]}]}, "run_times": ["r²SCAN relaxation (285 atoms): 92 s on 16 vCPUs (AMD EPYC).", "r²SCAN single point with a search for lower states in the DFT code (285 atoms): 141 s on 16 vCPUs (AMD EPYC).", "sketches of the reaction's routes from a model of springs: 6 s on 2 vCPUs (Intel Xeon).", "searches for saddles and their ends with a learned potential, and not DFT (286 atoms): 27 s on one shared H100.", "search of the reaction's routes with the learned potential PET-MAD (286 atoms): 1,681 s on 16 vCPUs (AMD EPYC).", "r²SCAN single point (286 atoms): 58 s on 16 vCPUs (Intel Xeon).", "r²SCAN relaxation of a reaction's end in the DFT code, 2 runs (286 atoms): 218 to 234 s each on 16 vCPUs (AMD EPYC, Intel Xeon)."]}